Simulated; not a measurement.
{"film": "amorphous InGaZnO₄ of low density (4.75 g/cm³)", "defect": "an oxygen vacancy", "series": "Oxygen vacancies in amorphous InGaZnO₄ of low density (4.75 g/cm³), from site to site", "method": "Plane-wave PAW DFT in our DFT code, at the one k-point (¼, ¼, ¼) and at the film's own fixed lattice. r²SCAN found the structures, with the middle of a smooth cutoff at 330 eV in the searches and then at 540 eV. HSE06, DD-PBE0 and HISS are single points at those structures, at 510 eV. DD-PBE0 has 1/ε∞ = 0.337 of exact exchange, by the film's calculated ε∞, and HISS is a double range-separated hybrid. An even number of electrons was relaxed without spin, and then tested for a lower magnetic state in r²SCAN, but in the hybrids only at saddles with a narrow gap. \"HSE06, relaxed\" is no single point, but has each structure converged again in HSE06. At each charge DFT relaxed starting structures about the site, and for a full shell that stayed there a learned potential proposed more. The lowest form at the site was taken, which needn't be the lowest in the cell. Where hops were searched, it then settled, step by step, into any lower minimum that it reaches with its electrons kept, either over less than 0.2 eV or, if that minimum is no hop away, by a way no higher than its lowest hop. Values are for the settled form unless they say otherwise. A vacancy lies at that O site of the perfect film which is left over when all O are matched to those by the least movement, so it can move while trapped electrons stay on some of the same metals. An ionised one often settles at another site, and its main level then includes that move. Annealing, which wasn't done, would let an ionised one find lower sites and the glass close up further about it, and so raise its levels. A hop moves an O or H by over 1.5 Å to another site, or changes what an H is bonded to. It keeps any trapped electrons at every minimum and saddle on its way, and in r²SCAN has a barrier back of at least 0.15 eV. Its barrier is r²SCAN's highest saddle over the start, with no zero-point energy or correction for images. Where it has several, those within 0.1 eV of that one were tested too, and some lower ones, as where its prefactor is large. Its rate adds the waiting time over any of them that lengthens the wait by a quarter or more in some method. An untested one may still be the slowest. A rate is along that one way, and counts no time in any minimum but the start. A hop's end may fall further. A single hop may be undone, so these aren't the activation energies of diffusion. Climbing-image nudged elastic bands (NEBs) ran towards the likeliest neighbouring minima. A saddle was sought at each hump, and any that converged was relaxed down both sides, until saddles, or NEBs with no hump, joined the two ends, or a few rounds had run. The lowest hops found are given, with each sort of end in turn. Rates are from harmonic transition-state theory with quantum modes and no thermal expansion, times Skodje and Truhlar's tunnelling factor for a parabolic barrier. A prefactor is one saddle's rate divided by exp(−barrier/kT), so it includes the zero-point energy, which the barrier leaves out. Every method's rate has r²SCAN's prefactor, in which any other mode within 15 cm⁻¹ of zero counts as 15. The modes are the whole cell's, at the lower cutoff. Structures and charges are r²SCAN's. In, Ga and Zn count as bonded to O within 2.65, 2.35 and 2.5 Å, and to H within 2.45, 2.2 and 2.25. A bond to O is broken or made if it passes that by 0.15 Å on both sides. Coordinates are in Å from the O, the vacant site, the H or the middle of two H.", "film's_making": "The film is modelled by 8 cubic, periodic and stoichiometric cells of 168 atoms, with no surface and no hydrogen of their own. A learned potential cooled each from a melt, at 10 K/ps from 1,900 to 700 K, in a swollen box that it then released, which left it less dense, with wider voids. r²SCAN relaxed the cells to zero pressure, though a cube keeps a shear stress of about 1 GPa, and aged them: it put a vacancy (neutral, and +2) or a proton at each O, or a hydride beside each metal atom, relaxed, undid that and relaxed again, and kept any form that was over 0.04 eV lower with no O–O or metal–metal bond. A wider search can still find lower ones. A sputtered or ALD film isn't made so, and its structure may differ.", "known_errors": "At 34 sites r²SCAN's search was repeated with twice the effort and another seed. Of their 50 lowest barriers, 37 stayed within 0.05 eV. The rest moved by a median of 24%, and three several-fold, mostly as the defect began in another form. At the full cutoff and with opposite finite differences, 12 hops' r²SCAN prefactors moved by 0.08 of a decade (root mean square; 20%), but the harmonic approximation itself wasn't tested. Converged again in cells eight times as large, in r²SCAN at the lower cutoff, 61 barriers moved by 0.10 eV (root mean square; 12% of their mean), and most where the defect rearranges the film widely. Nine more had saddles whose filled level lay over r²SCAN's conduction edge or within 0.3 eV of it, and at least four of those ionised. Even with their electrons kept at the defect, the nine fell by 25% on average (17% in HSE06 at those structures), and two by over 75%. At the same structures, 31 r²SCAN barriers differed in VASP by 0.05 eV (root mean square; 6%). Against the RPA at the same structures, 36 barriers of defects with H were on average 12% lower in r²SCAN, and 7 to 8% in HSE06 and DD-PBE0, while HISS's scattered by 12%. For 24 of bare vacancies, the root mean square difference was 5% in HSE06 and DD-PBE0, 10% in r²SCAN and 14% in HISS. ", "lab_check": "We found no measured barrier or rate that is known to be this defect's, so these values are unchecked. Models of films' anneals and transistors' drift that were built on like calculations have missed their tests against measurements.", "cell": {"atoms": "In24 Ga24 Zn24 O96", "side_Å": 13.74, "film's_density_g/cm³": 4.75}, "site": "cell 7, site 130 (In2Ga), an O that was chosen at random, apart from its cell's others", "charges": [{"charge": "+2", "start": {"vacant_O_site_in_the_perfect_film": {"its_metals_(and_how_many_O_each_has)": "Ga at 1.82 Å (4 O), In at 2.15 Å (5 O), In at 2.16 Å (5 O)", "Bader_charge_e": -1.31, "electron's_potential_energy_over_the_mean_at_O_eV": 0.11}}, "search": "10 relaxations at neighbouring places, 16 NEBs and 19 saddles", "hops": [{"hop": "the vacancy moves", "saddles_on_the_way": 1, "film's_change": {"furthest_move": "O by 2.06 Å", "move_over_0.5_Å": "17 O, 2 Ga, 3 In and 2 Zn", "bonds_broken": "2 In–O, 2 Ga–O and 2 Zn–O", "bonds_made": "4 In–O, 3 Ga–O and 2 Zn–O"}, "saddle": {"its_unstable_mode_moves_most": "O", "moving_O's_metals": "Ga at 1.85 Å (4 O), Zn at 2.01 Å (4 O), In at 2.41 Å (5 O)", "atoms_within_3.5_Å_of_the_moving_O_xyz": "O 0.00 0.00 0.00; Ga -1.58 0.01 0.97; Zn 1.03 1.06 1.36; In -0.46 0.30 -2.34; Ga 1.16 -2.38 0.90; O -1.01 0.01 2.74; O 1.78 2.32 0.09; O 0.40 -1.61 -2.52; O -2.38 -1.61 0.95; O -2.83 1.39 0.71; O -0.23 2.35 -2.48; O -0.47 2.70 2.07", "imaginary_wavenumber_cm⁻¹": 115}, "end": {"metals_about_the_emptied_site": "GaZn2"}, "end_over_the_start_eV": {"r²SCAN": -1.2, "HSE06": -1.02, "DD-PBE0": -1.05, "HISS": -1.05, "HSE06, relaxed": -1.02}, "barrier_eV": {"r²SCAN": 0.73, "HSE06": 0.87, "DD-PBE0": 0.91, "HISS": 0.97, "HSE06, relaxed": 0.88}, "barrier's_range_across_methods": {"eV": 0.23, "percent_of_their_mean": 27}, "zero-point_change_eV": -0.03, "rates": {"100 °C": {"prefactor_THz": 10.0, "log10_of_the_rate_per_second": {"r²SCAN": 3.1, "HSE06": 1.3, "DD-PBE0": 0.7, "HISS": -0.1, "HSE06, relaxed": 1.2}, "range_in_decades": 3.2}, "250 °C": {"prefactor_THz": 9.9, "log10_of_the_rate_per_second": {"r²SCAN": 5.9, "HSE06": 4.6, "DD-PBE0": 4.2, "HISS": 3.7, "HSE06, relaxed": 4.5}, "range_in_decades": 2.2}, "400 °C": {"prefactor_THz": 9.7, "log10_of_the_rate_per_second": {"r²SCAN": 7.5, "HSE06": 6.5, "DD-PBE0": 6.2, "HISS": 5.7, "HSE06, relaxed": 6.4}, "range_in_decades": 1.7}}}, {"hop": "the vacancy moves", "saddles_on_the_way": 2, "at_the_highest": "a rearrangement on the way", "film's_change": {"furthest_move": "O by 2.88 Å", "move_over_0.5_Å": "13 O, 3 Zn, 5 Ga and 1 In", "bonds_broken": "3 In–O, 1 Ga–O and 4 Zn–O", "bonds_made": "4 In–O, 3 Ga–O and 3 Zn–O"}, "saddle": {"its_unstable_mode_moves_most": "O", "moving_O's_metals": "Ga at 1.74 Å (4 O), Zn at 1.81 Å (4 O)", "atoms_within_3.5_Å_of_the_moving_O_xyz": "O 0.00 0.00 0.00; Ga -0.08 -1.73 0.08; Zn -0.15 1.76 0.36; O 1.18 1.93 1.86; Zn 2.55 0.89 1.25; O -1.16 -2.48 1.36; O -0.63 -2.69 -1.43; O 1.56 -2.72 0.06; O 0.49 2.97 -0.97; O -2.16 2.54 0.83; Ga -3.30 0.91 0.68", "imaginary_wavenumber_cm⁻¹": 127}, "end": {"metals_about_the_emptied_site": "InGaZn"}, "end_over_the_start_eV": {"r²SCAN": -0.18, "HSE06": -0.15, "DD-PBE0": -0.2, "HISS": -0.14, "HSE06, relaxed": -0.16}, "barrier_eV": {"r²SCAN": 1.37, "HSE06": 1.44, "DD-PBE0": 1.47, "HISS": 1.55, "HSE06, relaxed": 1.45}, "barrier's_range_across_methods": {"eV": 0.18, "percent_of_their_mean": 12}, "zero-point_change_eV": -0.01, "rates": {"100 °C": {"prefactor_THz": 58.0, "log10_of_the_rate_per_second": {"r²SCAN": -4.8, "HSE06": -5.7, "DD-PBE0": -6.1, "HISS": -7.2, "HSE06, relaxed": -5.8}, "range_in_decades": 2.4}, "250 °C": {"prefactor_THz": 61.0, "log10_of_the_rate_per_second": {"r²SCAN": 0.6, "HSE06": -0.1, "DD-PBE0": -0.4, "HISS": -1.2, "HSE06, relaxed": -0.2}, "range_in_decades": 1.7}, "400 °C": {"prefactor_THz": 62.0, "log10_of_the_rate_per_second": {"r²SCAN": 3.5, "HSE06": 3.0, "DD-PBE0": 2.8, "HISS": 2.2, "HSE06, relaxed": 3.0}, "range_in_decades": 1.4}}}, {"hop": "the vacancy moves", "saddles_on_the_way": 5, "film's_change": {"furthest_move": "O by 2.44 Å", "move_over_0.5_Å": "12 O, 2 Ga, 2 Zn and 3 In", "bonds_broken": "1 In–O, 3 Ga–O and 2 Zn–O", "bonds_made": "1 In–O, 4 Ga–O and 3 Zn–O"}, "saddle": {"its_unstable_mode_moves_most": "O", "moving_O's_metals": "Zn at 1.94 Å (4 O), In at 2.04 Å (5 O), In at 2.65 Å (5 O)", "atoms_within_3.5_Å_of_the_moving_O_xyz": "O 0.00 0.00 0.00; Zn -0.18 -1.00 1.65; In -0.87 1.72 -0.66; In -1.00 -1.14 -2.17; O -0.88 0.87 -2.51; O 0.94 -2.57 1.29; In 1.88 2.09 1.18; O 0.14 3.10 0.50; O -1.59 1.16 2.54; O -1.91 -1.78 1.94; O 1.25 -0.54 3.10", "imaginary_wavenumber_cm⁻¹": 182}, "end": {"metals_about_the_emptied_site": "In2Zn"}, "end_over_the_start_eV": {"r²SCAN": 0.22, "HSE06": 0.31, "DD-PBE0": 0.29, "HISS": 0.32, "HSE06, relaxed": 0.29}, "barrier_eV": {"r²SCAN": 1.61, "HSE06": 1.69, "DD-PBE0": 1.68, "HISS": 1.71, "HSE06, relaxed": 1.69}, "barrier's_range_across_methods": {"eV": 0.1, "percent_of_their_mean": 6}, "zero-point_change_eV": 0.02, "rates": {"100 °C": {"prefactor_THz": 18.0, "log10_of_the_rate_per_second": {"r²SCAN": -8.5, "HSE06": -9.6, "DD-PBE0": -9.4, "HISS": -9.8, "HSE06, relaxed": -9.5}, "range_in_decades": 1.3}, "250 °C": {"prefactor_THz": 23.0, "log10_of_the_rate_per_second": {"r²SCAN": -2.2, "HSE06": -2.9, "DD-PBE0": -2.8, "HISS": -3.1, "HSE06, relaxed": -2.9}, "range_in_decades": 0.9}, "400 °C": {"prefactor_THz": 26.0, "log10_of_the_rate_per_second": {"r²SCAN": 1.4, "HSE06": 0.8, "DD-PBE0": 0.9, "HISS": 0.6, "HSE06, relaxed": 0.8}, "range_in_decades": 0.7}}}]}, {"charge": "0", "start": {"vacant_O_site_in_the_perfect_film": {"its_metals_(and_how_many_O_each_has)": "Ga at 1.82 Å (4 O), In at 2.15 Å (5 O), In at 2.16 Å (5 O)", "Bader_charge_e": -1.31, "electron's_potential_energy_over_the_mean_at_O_eV": 0.11}, "trapped_electrons": {"of_the_highest_filled_level": "In with 3 O has 15% (and gains 0.66 e), Ga with 3 O has 13% (and gains 0.59 e)", "closest_of_those_metals": "In–Ga at 2.63 Å, against 3.64 in the perfect film"}}, "search": "11 relaxations at neighbouring places, 24 NEBs and 30 saddles", "ionising": "It can give electrons to the conduction band. In r²SCAN the lowest such way found has its top 0.58 eV over the start. That is only an upper bound, and has no rate, since the band lies well over its true edge at this k-point. That way is lower than any hop that was found at this charge, so in r²SCAN it would probably ionise first.", "hops": [{"hop": "the vacancy moves", "saddles_on_the_way": 3, "film's_change": {"furthest_move": "O by 2.45 Å", "move_over_0.5_Å": "5 O, 3 In, 2 Zn and 1 Ga", "bonds_broken": "4 In–O and 1 Zn–O", "bonds_made": "4 In–O, 1 Ga–O and 1 Zn–O"}, "saddle": {"its_unstable_mode_moves_most": "O", "moving_O's_metals": "Zn at 1.93 Å (4 O), In at 2.03 Å (4 O)", "atoms_within_3.5_Å_of_the_moving_O_xyz": "O 0.00 0.00 0.00; Zn 0.31 -0.92 1.66; In -0.76 1.67 -0.87; Ga -2.20 -1.31 0.73; In 2.02 1.93 0.75; O -1.40 1.39 2.17; O 1.31 -2.47 1.12; O -1.15 0.89 -2.71; In -1.34 -1.17 -2.61; O 0.32 3.15 0.04; O -1.45 -1.41 2.47; O 1.78 -0.49 2.93", "imaginary_wavenumber_cm⁻¹": 343}, "end": {"trapped_electrons": {"of_the_highest_filled_level": "In with 4 O has 30% (and gains 0.82 e), In with 4 O has 9% (and gains 0.24 e), Zn with 4 O has 4% (and gains 0.07 e)", "closest_of_those_metals": "In–In at 2.98 Å, against 3.19 in the perfect film"}, "metals_about_the_emptied_site": "In2Zn"}, "end_over_the_start_eV": {"r²SCAN": -0.56, "HSE06": -0.6, "DD-PBE0": -0.54, "HISS": -0.47, "HSE06, relaxed": -0.59}, "barrier_eV": {"r²SCAN": 1.96, "HSE06": 2.19, "DD-PBE0": 2.48, "HISS": 2.63, "HSE06, relaxed": 2.19}, "barrier's_range_across_methods": {"eV": 0.67, "percent_of_their_mean": 29}, "zero-point_change_eV": -0.07, "rates": {"100 °C": {"prefactor_THz": 1200.0, "log10_of_the_rate_per_second": {"HSE06": -14.5, "DD-PBE0": -18.4, "HISS": -20.4, "HSE06, relaxed": -14.5}, "range_in_decades": 5.9}, "250 °C": {"prefactor_THz": 1000.0, "log10_of_the_rate_per_second": {"HSE06": -6.1, "DD-PBE0": -8.9, "HISS": -10.3, "HSE06, relaxed": -6.1}, "range_in_decades": 4.2}, "400 °C": {"prefactor_THz": 920.0, "log10_of_the_rate_per_second": {"HSE06": -1.4, "DD-PBE0": -3.6, "HISS": -4.7, "HSE06, relaxed": -1.4}, "range_in_decades": 3.3}}, "notes": ["At the saddle, in r²SCAN, the highest filled level lies over the conduction edge or within 0.3 eV of it, so in a larger cell the band may take its electrons.", "At the saddle, in DD-PBE0 and HISS, two electrons are unpaired, though the structure was found without spin."]}], "notes": ["Its first way out only rearranged the O about it, while its electrons stayed on the same two metals. The search went on past such minima, and counted them as its own site."]}], "note_on_the_runs": "A run of rough relaxations has up to four, with the time of all and the steps of the longest.", "run_times": ["rough r²SCAN relaxations of a search, in our DFT code, 6 runs (167 atoms): 262 to 697 s each on 8 vCPUs (AMD EPYC).", "rough r²SCAN bands, with their saddles and descents, in our DFT code, 39 runs (167 atoms): 117 to 3,160 s each on 8 vCPUs (AMD EPYC, Intel Xeon).", "r²SCAN saddle search and single point, in our DFT code, 5 runs (167 atoms): 373 to 551 s each on 8 vCPUs (AMD EPYC).", "single points in HSE06, DD-PBE0, HISS, with the search for lower states, in our DFT code, 6 runs (167 atoms): 44 to 63 s each on one H200.", "HSE06 saddle search and single point, in our DFT code, 3 runs (167 atoms): 37 to 41 s each on one H200.", "r²SCAN relaxation and single point, in our DFT code, 4 runs (167 atoms): 258 to 414 s each on 8 vCPUs (AMD EPYC, Intel Xeon).", "HSE06 relaxation and single point, in our DFT code, 3 runs (167 atoms): 25 to 28 s each on one H200.", "the whole cell's rough r²SCAN force constants, by finite differences, in our DFT code, 4 runs (167 atoms): 191 to 253 s each on one H200.", "the whole cell's rough r²SCAN force constants, by finite differences, in our DFT code, 2 runs (167 atoms): 220 to 256 s each on one H100.", "rough r²SCAN bands, with their saddles and descents, in our DFT code (167 atoms): 79 s on one H100.", "single points in HSE06, DD-PBE0, HISS, with the search for lower states, in our DFT code, 2 runs (167 atoms): 63 to 310 s each on one H100.", "HSE06 saddle search and single point, in our DFT code (167 atoms): 49 s on one H100.", "HSE06 relaxation and single point, in our DFT code (167 atoms): 36 s on one H100."]}